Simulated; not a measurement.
{"series": "Adsorption of pyrrole on H-ended (100) faces", "what_changes": "the semiconductor", "about": "These values are gathered from the members' own records, and the series may have further members that aren't given here. A pair of members is compared in the methods that have both. The methods disagree on it if two put it in opposite orders, each by more than any stated margin, and it's otherwise too close to tell if one is within that margin. Signs are counted likewise. A percentage is null where the mean size is within the margin. Agreement between methods doesn't show that they're right.", "quantities": [{"quantity": "adsorption energy, in eV", "methods_and_checks": ["Plane-wave PAW DFT, with one adsorbate in a periodic slab's cell. A learned potential proposed the poses, r²SCAN+rVV10 relaxed the best, and the other functionals took its lowest structure, which they relaxed again on metals and left as it was elsewhere, so another form may be lower in them. Each value is for the lowest structure found in which the adsorbate stays whole, counted from the clean slab and the free adsorbate, and is negative for binding. A member that reacted in every start, or in effect in its lowest structure, is missing. Reactions weren't searched for and no barrier was calculated, so a member with no remark on a lower product may be only metastable too. Members can also differ in their cell, as each one's coverage shows, and unlike surfaces in their slab's thickness and in how fully they're ended."], "members": [{"member": "diamond(100)-(2×1), with one H on each dimer atom", "note": "1.0 per nm²; no bond to the surface; its class is unchecked against measurements", "r²SCAN+rVV10": -0.38, "rev-vdW-DF2": -0.32, "RPBE-D3": -0.33, "HSE06-D3": -0.37, "ωB97M-V": -0.44}, {"member": "Si(100)-(2×1), with one H on each dimer atom", "note": "0.8 per nm²; no bond to the surface; its class is unchecked against measurements", "r²SCAN+rVV10": -0.29, "rev-vdW-DF2": -0.28, "RPBE-D3": -0.28, "HSE06-D3": -0.35, "ωB97M-V": -0.34}, {"member": "Si₀.₅Ge₀.₅(100)-(2×1), with one H on each dimer atom", "note": "0.8 per nm²; no bond to the surface; its class is unchecked against measurements", "r²SCAN+rVV10": -0.32, "rev-vdW-DF2": -0.31, "RPBE-D3": -0.32, "HSE06-D3": -0.4, "ωB97M-V": -0.37}], "agreement": {"margin": 0.05, "all methods": {"on_each_member's_sign": {"agree": 3, "disagree": 0}, "on_each_pair's_order": {"agree": 0, "disagree": 0, "too_close_to_tell": 3}}, "rev-vdW-DF2 against r²SCAN+rVV10": {"on_each_member's_sign": {"agree": 3, "disagree": 0}, "on_each_pair's_order": {"agree": 0, "disagree": 0, "too_close_to_tell": 3}, "mean_difference": 0.0267, "mean_absolute_difference_as_percent_of_the_mean_size": 8.1, "mean_absolute_difference_in_changes_between_members_as_percent_of_their_mean_size": 55.6}, "RPBE-D3 against r²SCAN+rVV10": {"on_each_member's_sign": {"agree": 3, "disagree": 0}, "on_each_pair's_order": {"agree": 0, "disagree": 0, "too_close_to_tell": 3}, "mean_difference": 0.02, "mean_absolute_difference_as_percent_of_the_mean_size": 6.1, "mean_absolute_difference_in_changes_between_members_as_percent_of_their_mean_size": 55.6}, "HSE06-D3 against r²SCAN+rVV10": {"on_each_member's_sign": {"agree": 3, "disagree": 0}, "on_each_pair's_order": {"agree": 0, "disagree": 0, "too_close_to_tell": 3}, "mean_difference": -0.0433, "mean_absolute_difference_as_percent_of_the_mean_size": 15.2, "mean_absolute_difference_in_changes_between_members_as_percent_of_their_mean_size": 100.0}, "ωB97M-V against r²SCAN+rVV10": {"on_each_member's_sign": {"agree": 3, "disagree": 0}, "on_each_pair's_order": {"agree": 2, "disagree": 0, "too_close_to_tell": 1}, "mean_difference": -0.0533, "mean_absolute_difference_as_percent_of_the_mean_size": 16.2, "mean_absolute_difference_in_changes_between_members_as_percent_of_their_mean_size": 11.1}}}]}